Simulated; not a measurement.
{"material": "P2₁/c As₂Se₃(010) on P2/c ZnWO₄(110)", "family": "junctions of semiconductors and insulators", "design": {"substrate": "ZnWO4", "film": "As2Se3", "fit": 1}, "method": "One abrupt interface between two stoichiometric slabs in vacuum, at 0 K, with the film strained to the substrate. Indices are on the axes of each space group's standard setting. Each crystal was relaxed beforehand in r²SCAN+rVV10 in VASP. The learned potential PET-MAD ranked its faces and endings, and with D3 chose the arrangement, and but for magnetic metals and some other magnets set the film's thinning and inner displacements and each slab's far face, which DFT holds as they are. r²SCAN+rVV10 in our DFT code (PAW, 480 eV, dipole correction) relaxed up to 6 Å on each side of the interface, and the same atoms of each slab alone, for up to three pairs of endings. The values are those of the pair with the highest work of separation less the cost of its two cuts, which is the potential's less what the bare slabs gain in DFT. Band edges are those of the unstrained bulk crystals in HSE06, plus any spin–orbit shift from r²SCAN in VASP, lined up by the atoms' potentials in each slab's middle, and followed to the interface along any field there.", "check_against_measurements": {"summary": "The valence offsets were compared with published measurements on 103 pairs, whatever face was measured, and the conduction offsets on 40, many of them derived from measured gaps. They were 0.91 and 0.93 eV off (root mean square). Half of the valence offsets were within 0.38 eV, but 19 missed by over 1 eV, and the worst by 3.9 eV. Sorted afterwards, those with a face that is said to be made neutral by a partly filled plane, or with a warning of a field, did no better than predicting no change, and those with a gap of over 6 eV were about 1.2 eV off. The work and the dipole are unchecked. About a fifth of the library was added after this comparison: most of its magnets, ordered alloys and semimetals, every crystal of over 24 atoms, and those with Pr, Nd or a noble gas.", "properties": {"valence offset": {"bar": "missed, with a mean error in a change of 0.92 eV, against a bar of 0.35 and 1.76 for predicting no change", "least_change_taken_as_resolved": "0.95 eV"}, "conduction offset": {"bar": "missed, with a mean error in a change of 0.70 eV, against a bar of 0.35 and 1.42 for predicting no change", "least_change_taken_as_resolved": "0.95 eV"}}}, "warnings": ["Nothing tests how far the two crystals would react in time, or whether this interface could be grown. Other faces, endings or oxygen contents can give very different values."], "caution": "Some of these results are doubtful; see the notes after them.", "substrate": {"formula": "ZnWO4", "space_group": "P2/c", "lattice_lengths_A": [4.661, 5.689, 4.908], "face": "(110)", "cells_in_the_ending": 1, "outer_planes_before_relaxing": "ZnWO₂, O₂ at 0.8 Å, O₂ at 2.0 Å, ZnWO₂ at 2.7 Å", "on_the_relaxed_bare_face": "each element's outermost atom lies at a depth of 0.0 Å for O, 1.1 Å for Zn and 1.3 Å for W", "hse06_gap_eV": 4.35, "r2scan_rvv10_gap_without_spin_orbit_coupling_eV": 3.26, "spin_orbit_coupling_included": true, "bare_ionisation_energy_eV": 8.95, "bare_electron_affinity_eV": 4.6}, "film": {"formula": "As2Se3", "space_group": "P2_1/c", "lattice_lengths_A": [4.306, 9.982, 12.828], "face": "(010)", "cells_in_the_ending": 1, "outer_planes_before_relaxing": "Se₂, As₂Se at 1.0 Å, As₂Se at 2.2 Å, Se₂ at 3.0 Å", "on_the_relaxed_bare_face": "each element's outermost atom lies at a depth of 0.0 Å for Se and 0.8 Å for As", "note": "The lattice lengths are the unstrained crystal's, and the bare levels the strained film's.", "hse06_gap_eV": 1.96, "r2scan_rvv10_gap_without_spin_orbit_coupling_eV": 1.47, "spin_orbit_coupling_included": true, "bare_ionisation_energy_eV": 5.7, "bare_electron_affinity_eV": 3.73}, "fit": "2 cells of As₂Se₃(010) on 3 of ZnWO₄(110), with [100] along [1-1-1], in 108.3 Å² and 280 atoms; the film is strained by +4.3% and −0.6% in the plane and −0.9% along its normal", "values": {"valence_offset_eV": 2.86, "conduction_offset_eV": 0.48, "work_of_separation_J_per_m2": 0.27, "shortest_distance_across_A": 2.57, "interface_dipole_eV": -0.4, "alignment": "staggered (type II), with the lower conduction edge in ZnWO₄ and the higher valence edge in As₂Se₃"}, "standard_errors": {"work_of_separation_J_per_m2": 0.04, "valence_offset_eV": 0.43, "conduction_offset_eV": 0.43, "interface_dipole_eV": 0.13, "shortest_distance_across_A": 0.16}, "definitions": {"valence_offset_eV": "The film's valence edge less the substrate's.", "conduction_offset_eV": "The film's conduction edge less the substrate's.", "work_of_separation_J_per_m2": "The energy to part the interface into two relaxed slabs, with the film still strained.", "shortest_distance_across_A": "The shortest distance between an atom of the substrate and one of the film.", "interface_dipole_eV": "How far joining raises the film's levels against the substrate's, from where a common vacuum level puts them.", "standard_errors": "Rough allowances for tied endings, a field in a slab, charge in r²SCAN's bands or a semimetal's gap on the k-mesh. They aren't statistical, and leave out the method's own error."}, "search": ["the learned potential PET-MAD, with D3's dispersion, relaxed 32 placings of 2 pairs of endings, and has a work of separation of 0.28 J/m² for this one", "ZnWO₄ ends, before relaxing and in one cell of its face, in ZnWO₂, O₂ at 0.8 Å, O₂ at 2.0 Å, ZnWO₂ at 2.7 Å", "As₂Se₃ ends, before relaxing and in one cell of its face, in Se₂, As₂Se at 1.0 Å, As₂Se at 2.2 Å, Se₂ at 3.0 Å"], "other_endings": ["in the same DFT with ZnWO₄ ending in O, O at 1.1 Å, ZnWO₂ at 1.8 Å, ZnWO₂ at 2.8 Å (the cut goes through a plane of O₂, and leaves it partly filled, with O), which ranks 0.06 J/m² behind: valence offset +3.72 eV, conduction offset +1.34 eV, dipole −0.13 eV and work of separation 0.20 J/m², with a bare ionisation energy of 9.55 eV for ZnWO₄ and As–O nearest across (its joined cell's furthest atom, of Zn, moved 0.37 Å)", "another pair of endings ties with the first, in this ranking or in the potential's alone, so its values could have come first"], "bonding": "shortest distance across 2.57 Å (As–O, the film's atom first); contacts within 1.17 times their covalent radii and 0.7 Å of both atoms' shortest: Se–W 0.9 per nm² at 3.20 Å", "structure": {"cell_A": [[-4.947, 7.354, 0.0], [-9.778, -7.354, 0.0], [0.0, 0.0, 57.6]], "symbols": "O O Zn W O O O O W Zn O O O O Zn W O O O O W Zn O O O O Zn W O O O O W Zn O O O O Zn W O O O O W Zn O O O O Zn W O O O O W Zn O O O O Zn W O O O O W Zn O O O O Zn W O O O O W Zn O O O O Zn W O O O O W Zn O O O O Zn W O O O O W Zn O O O O Zn W O O O O W Zn O O O O Zn W O O O O W Zn O O O O Zn W O O O O W Zn O O O O Zn W O O O O W Zn O O O O Zn W O O O O W Zn O O O O Zn W O O O O W Zn O O Se Se As As Se Se As As Se Se Se Se As As Se Se As As Se Se Se Se As As Se Se As As Se Se Se Se As As Se Se As As Se Se Se Se As As Se Se As As Se Se Se Se As As Se Se As As Se Se Se Se As As Se Se As As Se Se Se Se As As Se Se As As Se Se Se Se As As Se Se As As Se Se Se Se As As Se Se As As Se Se", "substrate_atoms": 180, "positions_from_the_learned_potential_A": [[-5.59, 4.65, 7.38], [-6.19, 1.73, 7.15], [-5.75, 6.29, 8.25], [-6.21, 3.13, 8.15], [-7.89, 3.53, 8.55], [-9.2, 0.1, 8.66], [-5.38, 2.74, 9.72], [-2.04, -0.97, 9.76], [-8.5, 0.03, 10.29], [-8.59, 3.64, 10.37], [-7.76, 1.62, 10.55], [-4.54, -1.9, 10.52], [-5.14, 0.31, 11.36], [-6.86, 4.18, 11.42], [-6.06, 2.11, 11.59], [-6.09, 5.77, 11.65], [-2.7, -0.62, 12.12], [-9.28, 3.07, 12.3], [-5.34, 5.67, 13.26], [-6.98, 1.99, 13.41], [-8.53, 2.97, 13.92], [-3.6, -0.72, 13.94], [-7.79, 4.59, 14.14], [-9.43, 1.06, 14.17], [-5.17, 3.28, 14.98], [-1.91, -0.25, 15.01], [-6.1, 5.06, 15.22], [-6.08, 1.37, 15.24], [-7.63, 2.35, 15.74], [-4.36, -1.33, 15.89], [-5.34, 1.26, 16.87], [-7.02, 4.94, 17.02], [-3.62, -1.43, 17.52], [-8.55, 2.23, 17.54], [-7.79, 0.19, 17.75], [-4.52, -3.34, 17.78], [-5.21, 6.23, 18.59], [-6.86, 2.7, 18.62], [-6.1, 0.66, 18.82], [-6.12, 4.32, 18.84], [-7.67, 5.3, 19.35], [-9.31, 1.63, 19.5], [-5.35, 4.25, 20.47], [-7.05, 0.54, 20.62], [-8.58, 1.51, 21.12], [-3.61, -2.18, 21.14], [-7.79, 3.11, 21.34], [-4.54, -0.42, 21.4], [-5.2, 1.78, 22.19], [-6.85, 5.64, 22.3], [-6.05, 3.61, 22.32], [-1.2, -0.1, 22.5], [-7.68, 0.9, 23.01], [-4.27, -2.9, 23.03], [-0.46, -0.03, 24.14], [-6.75, 3.66, 24.2], [-8.4, 4.1, 24.57], [-8.67, 0.67, 24.76], [-3.4, -1.62, 25.39], [-9.03, 2.56, 25.26], [-10.46, -2.7, 7.38], [-1.28, 1.73, 7.15], [-10.62, -1.07, 8.25], [-11.08, -4.22, 8.15], [-2.98, 3.53, 8.55], [-4.29, 0.1, 8.66], [-10.25, -4.61, 9.72], [-11.85, -0.97, 9.76], [-3.59, 0.03, 10.29], [-3.68, 3.64, 10.37], [-2.85, 1.62, 10.55], [-4.58, 5.46, 10.52], [-0.24, 0.31, 11.36], [-11.73, -3.18, 11.42], [-10.93, -5.24, 11.59], [-10.96, -1.58, 11.65], [-12.51, -0.62, 12.12], [-4.37, 3.07, 12.3], [-10.2, -1.69, 13.26], [-2.07, 1.99, 13.41], [-3.62, 2.97, 13.92], [-13.42, -0.72, 13.94], [-12.66, -2.76, 14.14], [-4.52, 1.06, 14.17], [-10.04, -4.08, 14.98], [-11.73, -0.25, 15.01], [-10.97, -2.29, 15.22], [-1.17, 1.37, 15.24], [-2.72, 2.35, 15.74], [-4.4, 6.03, 15.89], [-10.2, -6.09, 16.87], [-11.89, -2.41, 17.02], [-13.44, -1.43, 17.52], [-3.64, 2.23, 17.54], [-2.88, 0.19, 17.75], [-4.56, 4.02, 17.78], [-10.08, -1.12, 18.59], [-1.95, 2.7, 18.62], [-1.19, 0.66, 18.82], [-10.99, -3.03, 18.84], [-12.54, -2.05, 19.35], [-4.4, 1.63, 19.5], [-10.26, -3.11, 20.48], [-2.06, 0.53, 20.67], [-3.65, 1.47, 21.12], [-3.66, 5.18, 21.2], [-2.9, 3.08, 21.36], [-14.36, -0.36, 21.44], [-10.01, -5.46, 22.32], [-11.8, -1.63, 22.28], [-10.97, -3.64, 22.36], [-11.06, -0.01, 22.54], [-2.78, 0.8, 23.01], [-4.37, 4.36, 23.15], [-10.4, -0.07, 24.16], [-11.63, -3.85, 24.2], [-3.57, 3.64, 24.61], [-3.75, 0.2, 24.72], [-3.72, 4.77, 25.92], [-4.09, 2.02, 25.23], [-5.55, -2.7, 7.38], [-11.1, 1.73, 7.15], [-5.72, -1.07, 8.25], [-6.18, -4.22, 8.15], [-7.85, -3.82, 8.55], [-14.1, 0.1, 8.66], [-10.29, 2.74, 9.72], [-6.95, -0.97, 9.76], [-13.41, 0.03, 10.29], [-8.55, -3.71, 10.37], [-7.72, -5.73, 10.55], [-9.45, -1.9, 10.52], [-10.05, 0.31, 11.36], [-6.82, -3.18, 11.42], [-10.97, 2.11, 11.59], [-6.05, -1.58, 11.65], [-7.61, -0.62, 12.12], [-9.24, -4.28, 12.3], [-5.3, -1.69, 13.26], [-11.89, 1.99, 13.41], [-8.49, -4.38, 13.92], [-8.51, -0.72, 13.94], [-7.75, -2.76, 14.14], [-9.39, -6.29, 14.17], [-10.08, 3.28, 14.98], [-6.82, -0.25, 15.01], [-6.06, -2.29, 15.22], [-10.99, 1.37, 15.24], [-7.59, -5.01, 15.74], [-9.27, -1.33, 15.89], [-10.24, 1.26, 16.87], [-6.98, -2.41, 17.02], [-8.53, -1.43, 17.52], [-8.51, -5.12, 17.54], [-12.7, 0.19, 17.75], [-9.43, -3.34, 17.78], [-5.17, -1.12, 18.59], [-6.82, -4.65, 18.62], [-11.0, 0.66, 18.82], [-6.08, -3.03, 18.84], [-7.63, -2.05, 19.35], [-9.27, -5.73, 19.5], [-5.31, -3.13, 20.46], [-11.94, 0.57, 20.64], [-8.51, -5.82, 21.11], [-8.57, -2.1, 21.09], [-7.79, -4.2, 21.33], [-9.51, -0.35, 21.46], [-10.13, 1.86, 22.21], [-6.88, -1.68, 22.15], [-6.05, -3.69, 22.32], [-6.13, -0.08, 22.45], [-12.59, 1.02, 23.02], [-9.24, -2.69, 23.04], [-5.51, -0.31, 24.08], [-6.69, -3.41, 24.19], [-8.31, -2.82, 24.55], [-9.11, -5.81, 24.28], [-8.24, -1.21, 25.34], [-9.05, -4.24, 25.37], [-4.66, -0.79, 50.45], [-10.06, -4.82, 50.27], [-6.91, -0.47, 49.6], [-9.63, -2.56, 49.47], [-1.29, -0.75, 49.39], [-7.41, -2.61, 48.47], [-3.5, -0.7, 48.36], [-10.58, -6.01, 48.24], [-8.88, 4.39, 47.57], [-13.26, 1.05, 47.37], [-3.65, 2.36, 45.51], [-8.03, -0.99, 45.21], [-1.4, 2.06, 44.63], [-8.47, -3.25, 44.44], [-4.56, -1.37, 44.41], [-10.7, -3.2, 43.43], [-2.34, -1.41, 43.4], [-5.04, -3.45, 43.2], [-1.9, 0.84, 42.62], [-7.3, -3.16, 42.33], [-4.53, -0.85, 40.56], [-9.92, -4.85, 40.26], [-6.79, -0.56, 39.69], [-9.48, -2.59, 39.49], [-1.14, -0.8, 39.46], [-7.26, -2.64, 38.47], [-3.36, -0.76, 38.45], [-10.43, -6.07, 38.25], [-8.74, 4.34, 37.67], [-13.12, 0.99, 37.38], [-3.65, 2.36, 35.62], [-8.03, -0.99, 35.32], [-1.4, 2.06, 34.74], [-8.47, -3.25, 34.55], [-4.56, -1.37, 34.52], [-10.7, -3.2, 33.54], [-2.34, -1.41, 33.51], [-5.04, -3.45, 33.31], [-1.9, 0.84, 32.73], [-7.3, -3.16, 32.44], [-4.74, -0.67, 30.54], [-10.11, -4.77, 30.29], [-6.98, -0.45, 29.58], [-9.67, -2.49, 29.56], [-1.31, -0.72, 29.45], [-7.44, -2.6, 28.53], [-3.54, -0.7, 28.46], [-10.54, -5.99, 28.26], [-4.03, -2.98, 27.84], [-13.2, 0.92, 27.56], [-7.13, 2.89, 50.45], [-12.53, -1.14, 50.27], [-9.38, 3.2, 49.6], [-12.11, 1.11, 49.47], [-3.76, 2.93, 49.39], [-9.88, 1.07, 48.47], [-5.98, 2.97, 48.36], [-13.05, -2.33, 48.24], [-6.4, 0.71, 47.57], [-10.78, -2.63, 47.37], [-6.12, 6.03, 45.51], [-10.5, 2.68, 45.21], [-3.87, 5.74, 44.63], [-10.95, 0.43, 44.44], [-7.04, 2.31, 44.41], [-13.17, 0.47, 43.43], [-4.82, 2.27, 43.4], [-7.51, 0.22, 43.2], [-4.38, 4.52, 42.62], [-9.77, 0.52, 42.33], [-7.0, 2.83, 40.56], [-12.39, -1.17, 40.26], [-9.26, 3.12, 39.69], [-11.95, 1.08, 39.49], [-3.61, 2.88, 39.46], [-9.73, 1.04, 38.47], [-5.84, 2.92, 38.45], [-12.91, -2.39, 38.25], [-6.27, 0.66, 37.67], [-10.65, -2.69, 37.38], [-6.12, 6.03, 35.62], [-10.5, 2.68, 35.32], [-3.87, 5.74, 34.74], [-10.95, 0.43, 34.55], [-7.04, 2.31, 34.52], [-13.17, 0.47, 33.54], [-4.82, 2.27, 33.51], [-7.51, 0.22, 33.31], [-4.38, 4.52, 32.73], [-9.77, 0.52, 32.44], [-7.05, 2.84, 30.53], [-12.47, -1.14, 30.52], [-9.37, 3.14, 29.86], [-12.11, 1.1, 29.69], [-3.76, 2.91, 29.34], [-9.89, 1.09, 28.63], [-5.98, 2.97, 28.37], [-13.1, -2.16, 28.41], [-6.41, 0.71, 27.53], [-10.88, -2.45, 27.51]], "relaxed_positions_A": [[-5.59, 4.65, 7.38], [-6.19, 1.73, 7.15], [-5.75, 6.29, 8.25], [-6.21, 3.13, 8.15], [-7.89, 3.53, 8.55], [-9.2, 0.1, 8.66], [-5.38, 2.74, 9.72], [-2.04, -0.97, 9.76], [-8.5, 0.03, 10.29], [-8.59, 3.64, 10.37], [-7.76, 1.62, 10.55], [-4.54, -1.9, 10.52], [-5.14, 0.31, 11.36], [-6.86, 4.18, 11.42], [-6.06, 2.11, 11.59], [-6.09, 5.77, 11.65], [-2.7, -0.62, 12.12], [-9.28, 3.07, 12.3], [-5.34, 5.67, 13.26], [-6.98, 1.99, 13.41], [-8.53, 2.97, 13.92], [-3.6, -0.72, 13.94], [-7.79, 4.59, 14.14], [-9.43, 1.06, 14.17], [-5.17, 3.28, 14.98], [-1.91, -0.25, 15.01], [-6.1, 5.06, 15.22], [-6.08, 1.37, 15.24], [-7.63, 2.35, 15.74], [-4.36, -1.33, 15.89], [-5.34, 1.26, 16.87], [-7.02, 4.94, 17.02], [-3.62, -1.43, 17.52], [-8.55, 2.23, 17.54], [-7.79, 0.19, 17.75], [-4.52, -3.34, 17.78], [-5.21, 6.23, 18.59], [-6.86, 2.7, 18.62], [-6.1, 0.66, 18.82], [-6.12, 4.32, 18.84], [-7.67, 5.3, 19.35], [-9.31, 1.63, 19.5], [-5.34, 4.23, 20.45], [-7.04, 0.54, 20.61], [-8.57, 1.51, 21.12], [-3.6, -2.17, 21.16], [-7.78, 3.11, 21.33], [-4.53, -0.42, 21.4], [-5.19, 1.78, 22.2], [-6.85, 5.64, 22.29], [-6.06, 3.6, 22.33], [-1.18, -0.1, 22.51], [-7.67, 0.89, 23.0], [-4.27, -2.91, 23.07], [-0.44, -0.06, 24.14], [-6.74, 3.65, 24.2], [-8.38, 4.11, 24.61], [-8.65, 0.66, 24.82], [-3.34, -1.57, 25.36], [-9.02, 2.54, 25.24], [-10.46, -2.7, 7.38], [-1.28, 1.73, 7.15], [-10.62, -1.07, 8.25], [-11.08, -4.22, 8.15], [-2.98, 3.53, 8.55], [-4.29, 0.1, 8.66], [-10.25, -4.61, 9.72], [-11.85, -0.97, 9.76], [-3.59, 0.03, 10.29], [-3.68, 3.64, 10.37], [-2.85, 1.62, 10.55], [-4.58, 5.46, 10.52], [-0.24, 0.31, 11.36], [-11.73, -3.18, 11.42], [-10.93, -5.24, 11.59], [-10.96, -1.58, 11.65], [-12.51, -0.62, 12.12], [-4.37, 3.07, 12.3], [-10.2, -1.69, 13.26], [-2.07, 1.99, 13.41], [-3.62, 2.97, 13.92], [-13.42, -0.72, 13.94], [-12.66, -2.76, 14.14], [-4.52, 1.06, 14.17], [-10.04, -4.08, 14.98], [-11.73, -0.25, 15.01], [-10.97, -2.29, 15.22], [-1.17, 1.37, 15.24], [-2.72, 2.35, 15.74], [-4.4, 6.03, 15.89], [-10.2, -6.09, 16.87], [-11.89, -2.41, 17.02], [-13.44, -1.43, 17.52], [-3.64, 2.23, 17.54], [-2.88, 0.19, 17.75], [-4.56, 4.02, 17.78], [-10.08, -1.12, 18.59], [-1.95, 2.7, 18.62], [-1.19, 0.66, 18.82], [-10.99, -3.03, 18.84], [-12.54, -2.05, 19.35], [-4.4, 1.63, 19.5], [-10.24, -3.12, 20.47], [-2.06, 0.52, 20.66], [-3.64, 1.47, 21.12], [-3.66, 5.18, 21.22], [-2.88, 3.07, 21.35], [-14.36, -0.36, 21.43], [-10.01, -5.48, 22.3], [-11.78, -1.64, 22.28], [-10.95, -3.67, 22.38], [-11.04, -0.02, 22.53], [-2.75, 0.83, 23.0], [-4.38, 4.38, 23.09], [-10.37, -0.08, 24.15], [-11.65, -3.78, 24.21], [-3.6, 3.68, 24.59], [-3.73, 0.24, 24.76], [-3.8, 4.83, 25.86], [-4.11, 2.06, 25.2], [-5.55, -2.7, 7.38], [-11.1, 1.73, 7.15], [-5.72, -1.07, 8.25], [-6.18, -4.22, 8.15], [-7.85, -3.82, 8.55], [-14.1, 0.1, 8.66], [-10.29, 2.74, 9.72], [-6.95, -0.97, 9.76], [-13.41, 0.03, 10.29], [-8.55, -3.71, 10.37], [-7.72, -5.73, 10.55], [-9.45, -1.9, 10.52], [-10.05, 0.31, 11.36], [-6.82, -3.18, 11.42], [-10.97, 2.11, 11.59], [-6.05, -1.58, 11.65], [-7.61, -0.62, 12.12], [-9.24, -4.28, 12.3], [-5.3, -1.69, 13.26], [-11.89, 1.99, 13.41], [-8.49, -4.38, 13.92], [-8.51, -0.72, 13.94], [-7.75, -2.76, 14.14], [-9.39, -6.29, 14.17], [-10.08, 3.28, 14.98], [-6.82, -0.25, 15.01], [-6.06, -2.29, 15.22], [-10.99, 1.37, 15.24], [-7.59, -5.01, 15.74], [-9.27, -1.33, 15.89], [-10.24, 1.26, 16.87], [-6.98, -2.41, 17.02], [-8.53, -1.43, 17.52], [-8.51, -5.12, 17.54], [-12.7, 0.19, 17.75], [-9.43, -3.34, 17.78], [-5.17, -1.12, 18.59], [-6.82, -4.65, 18.62], [-11.0, 0.66, 18.82], [-6.08, -3.03, 18.84], [-7.63, -2.05, 19.35], [-9.27, -5.73, 19.5], [-5.31, -3.13, 20.45], [-11.93, 0.57, 20.64], [-8.51, -5.82, 21.11], [-8.55, -2.11, 21.12], [-7.77, -4.21, 21.33], [-9.49, -0.36, 21.44], [-10.11, 1.86, 22.2], [-6.85, -1.69, 22.15], [-6.04, -3.7, 22.34], [-6.12, -0.08, 22.47], [-12.58, 1.0, 23.01], [-9.23, -2.7, 23.04], [-5.49, -0.31, 24.08], [-6.71, -3.44, 24.19], [-8.32, -2.84, 24.57], [-9.0, -5.91, 24.38], [-8.25, -1.22, 25.34], [-9.08, -4.28, 25.37], [-4.85, -0.7, 50.32], [-10.26, -4.73, 50.14], [-7.11, -0.39, 49.47], [-9.83, -2.48, 49.34], [-1.49, -0.66, 49.26], [-7.6, -2.52, 48.34], [-3.7, -0.62, 48.23], [-10.77, -5.92, 48.11], [-9.07, 4.47, 47.44], [-13.46, 1.13, 47.24], [-3.85, 2.44, 45.38], [-8.22, -0.91, 45.08], [-1.59, 2.15, 44.51], [-8.67, -3.16, 44.31], [-4.76, -1.29, 44.29], [-10.89, -3.12, 43.3], [-2.54, -1.33, 43.27], [-5.24, -3.37, 43.07], [-2.1, 0.93, 42.49], [-7.5, -3.07, 42.21], [-4.73, -0.77, 40.43], [-10.12, -4.76, 40.14], [-6.98, -0.47, 39.56], [-9.67, -2.51, 39.37], [-1.33, -0.71, 39.33], [-7.45, -2.55, 38.34], [-3.56, -0.67, 38.32], [-10.63, -5.99, 38.12], [-8.94, 4.43, 37.54], [-13.32, 1.07, 37.26], [-3.85, 2.44, 35.49], [-8.22, -0.91, 35.19], [-1.59, 2.15, 34.62], [-8.67, -3.16, 34.42], [-4.76, -1.29, 34.4], [-10.89, -3.12, 33.41], [-2.54, -1.33, 33.38], [-5.24, -3.37, 33.18], [-2.1, 0.93, 32.6], [-7.5, -3.07, 32.32], [-4.77, -0.69, 30.45], [-10.08, -4.84, 30.18], [-7.01, -0.5, 29.47], [-9.67, -2.55, 29.46], [-1.34, -0.74, 29.44], [-7.45, -2.65, 28.42], [-3.53, -0.73, 28.4], [-10.56, -6.06, 28.18], [-4.06, -2.99, 27.73], [-13.25, 0.8, 27.42], [-7.33, 2.98, 50.32], [-12.73, -1.06, 50.14], [-9.58, 3.29, 49.47], [-12.3, 1.2, 49.34], [-3.96, 3.01, 49.26], [-10.08, 1.15, 48.34], [-6.18, 3.06, 48.23], [-13.25, -2.25, 48.11], [-6.6, 0.8, 47.44], [-10.98, -2.54, 47.24], [-6.32, 6.12, 45.38], [-10.7, 2.77, 45.08], [-4.07, 5.83, 44.51], [-11.14, 0.52, 44.31], [-7.23, 2.39, 44.29], [-13.37, 0.56, 43.3], [-5.01, 2.35, 43.27], [-7.71, 0.31, 43.07], [-4.57, 4.61, 42.49], [-9.97, 0.6, 42.21], [-7.2, 2.91, 40.43], [-12.59, -1.09, 40.14], [-9.46, 3.21, 39.56], [-12.15, 1.17, 39.37], [-3.81, 2.96, 39.33], [-9.93, 1.12, 38.34], [-6.03, 3.0, 38.32], [-13.1, -2.31, 38.12], [-6.47, 0.75, 37.54], [-10.84, -2.6, 37.26], [-6.32, 6.12, 35.49], [-10.7, 2.77, 35.19], [-4.07, 5.83, 34.62], [-11.14, 0.52, 34.42], [-7.23, 2.39, 34.4], [-13.37, 0.56, 33.41], [-5.01, 2.35, 33.38], [-7.71, 0.31, 33.18], [-4.57, 4.61, 32.6], [-9.97, 0.6, 32.32], [-7.1, 2.81, 30.42], [-12.47, -1.15, 30.44], [-9.41, 3.07, 29.72], [-12.1, 1.05, 29.52], [-3.78, 2.86, 29.37], [-9.9, 1.04, 28.45], [-5.95, 2.93, 28.31], [-13.13, -2.24, 28.37], [-6.42, 0.68, 27.44], [-10.91, -2.5, 27.43]], "largest_force_eV_per_A": 0.036}, "notes_on_the_results": {"warnings": ["The joined cell has rearranged, moving an atom of O in ZnWO₄ by 1.8 Å, and another search could end elsewhere.", "Alone, the slab of ZnWO₄ has rearranged, moving an atom of O by 1.8 Å, much as in the joined cell. Its bare levels are that slab's, and the work is measured against it."]}, "run_times": ["structure search with the learned potential PET-MAD and D3 (280 atoms): 878 s on 16 vCPUs (AMD EPYC).", "r²SCAN+rVV10 potentials and edges of a bulk crystal in our DFT code, 2 runs (12 to 20 atoms): 7 to 11 s each on 16 vCPUs (AMD EPYC, Intel Xeon).", "HSE06 band edges of a bulk crystal in our DFT code, 2 runs (12 to 20 atoms): 9 to 35 s each on 16 vCPUs (AMD EPYC).", "r²SCAN+rVV10 relaxation of a slab in our DFT code, 5 runs (100 to 280 atoms): 145 to 2,510 s each on 16 vCPUs (Intel Xeon).", "r²SCAN+rVV10 single point of a slab in our DFT code, 2 runs (280 atoms): 543 to 669 s each on 60 vCPUs (Intel Xeon).", "r²SCAN+rVV10 single point of a slab in our DFT code, 3 runs (100 to 180 atoms): 123 to 274 s each on 16 vCPUs (AMD EPYC, Intel Xeon)."]}